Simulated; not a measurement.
{"reaction": "Rh(cod)Cp + CH3OH → Rh(CH3O)(cod) + CpH", "what": "Protolysis in the gas: the CH3O of CH3OH takes the place of Cp on Rh, and that leaves with its H.", "abbreviations": {"cod": "1,5-cyclooctadiene, C8H12", "CpH": "cyclopentadiene, C5H6", "Cp": "cyclopentadienyl, C5H5"}, "about": "One reaction of two uncharged molecules in the gas. The first is a precursor for atomic layer or chemical vapour deposition, a fragment of one or the product of its earlier exchanges, and the other a co-reactant, etchant, by-product or radical that it may meet. Such reactions run where doses overlap, and are only analogues of those on a surface. The reaction was listed by rule, so the same pair may react faster in another way, and its molecules may never have been made. Each is taken as a monomer, though some, such as BH3 and many of Al's, dimerise. Formulas show which atoms are joined, and no multiple bonds.", "method": {"program": "PySCF 2.15.1, in Gaussian basis sets with density fitting. Elements beyond Kr have scalar-relativistic core potentials, and lighter ones no relativity.", "search": "The learned potential OrbMol-v2 searched each molecule's shapes, conformers and spins. It sought the path from random guesses with the bonds half made, and by drawing the free molecules together, and followed each saddle down on both sides. Isomers of one complex are taken to interconvert freely.", "structures": "The lowest few forms of each molecule and the lowest path's saddles were relaxed in ωB97X-D3(BJ), in def2-TZVP with def2-SVP on C and H. So were that path's intermediates, and the reactants' complex and the deepest one where the potential binds them by over 34 kJ/mol, in one whole spin. That functional also gave the harmonic vibrations (by finite differences), the dipoles, the Mayer bond orders and the Hirshfeld charges, whose free atoms are spherical, spin-restricted Hartree–Fock ones.", "energies": "Single points on those structures in def2-TZVPD, with no counterpoise correction. ωB97M-V is the main method, and each molecule has the spin that is lowest in it. Open shells are unrestricted, and so is a singlet saddle, pair's complex or molecule with a partly filled d shell, where ωB97X-D3(BJ) finds that lower. Those states were tested for stability only in that functional, from which the others start. The d⁰ molecules of Cr, Ru and Os were tested too, unless a doubt says otherwise, but are taken as open shells only where all four functionals prefer that by 8 kJ/mol or more, since exact exchange favours it. Other singlet molecules are restricted and untested. r²SCAN has no exact exchange, and usually puts barriers too low. Spin–orbit coupling is left out, but for the levels of free O, OH and halogen atoms, which are from separate first-order PBE0 runs in our DFT code.", "thermal_terms": "Ideal gases at 1 bar, of rigid rotors with unscaled harmonic vibrations, each in one conformer. The entropy of modes under about 100 cm⁻¹ is damped by Grimme's formula. All the methods share these terms.", "rates": "Transition-state theory from the free reactants over each saddle, with Eckart's tunnelling. That is in series with their meeting, as hard spheres 5 Å across, and with the products' parting, by detailed balance with such a meeting (or for a single product, with its falling apart at kT/h). They're forward rates, in the limit of high pressure, with any complex in a steady state. An error of 10 kJ/mol changes one eightfold at 300 °C. The shared entropies' error can be tenfold too, and isn't in the spread."}, "known_errors": ["Against measurements on small molecules, ωB97M-V missed three of our five marks. Its reaction enthalpies are off by 7 kJ/mol on average (8%) in 27 cases with no transition metal, which passed, and by 20 (24%) in 14 with one, which missed. Its 16 rates of abstraction are off threefold on average, which passed. Its 12 other rates are off twentyfold, and their changes between like cases by 106%, which missed. The worst are its only two of transition metals: Ti(NMe2)4 with NH3 is ten million times too slow, for no known reason, and Fe(CO)4 with H2, which changes spin, 20,000 times too fast. Its 20 activation energies are off by 7 kJ/mol (42%), which missed. In that order CCSD(T), which lacks that Ti case, is off by 6%, 16%, elevenfold, eightfold and 21%. Four more cases have no calculated rate. Nearly all the rates are of silanes and germanes, and none is of Mo, W, Ru, Rh or Ir, nor of an exchange between centres, a silylation, an addition to an oxo or a transfer of O.", "In 47 random cases with a rate, most of them small, a separate search from other random starts gave one over ten times higher in 1 (2%), by 300,000 times, and over ten times lower in 2.", "DFT refines only the potential's lowest saddle for a stage, unless that fails. "], "molecules": {"Rh(cod)Cp": {"spin": "singlet", "reacting_bonds": ["Rh–C 2.22 Å, order 0.43; summed over that group's 5 donor atoms, 1.81"], "charges_e": ["Rh +0.35"], "dipole_D": 0.19, "symmetry_number": 1}, "CH3OH": {"spin": "singlet", "reacting_bonds": ["H–O 0.96 Å, order 0.98"], "dipole_D": 1.78, "symmetry_number": 1}, "Rh(CH3O)(cod)": {"spin": "singlet", "reacting_bonds": ["Rh–O 1.97 Å, order 0.61"], "charges_e": ["Rh +0.34"], "dipole_D": 2.54, "symmetry_number": 1}, "CpH": {"spin": "singlet", "reacting_bonds": ["H–C 1.11 Å, order 0.92"], "dipole_D": 0.49, "symmetry_number": 2}}, "reaction_enthalpy_at_298_K_kJ_mol": {"ωB97M-V": 162.0, "PW6B95-D3(BJ)": 159.5, "PBE0-D3(BJ)": 159.0, "r²SCAN-D4": 145.5, "range": "16.5 kJ/mol, 11% of their mean size", "signs": "agree"}, "of_which_zero_point_kJ_mol": -6.3, "reaction_entropy_at_298_K_J_mol_K": 10.0, "ωB97M-V_reaction_free_energy_at_1_bar_kJ_mol": {"100 °C": 158.2, "200 °C": 157.0, "300 °C": 155.9, "400 °C": 154.7}, "paths": [{"whole_spin": "singlet", "tries": 160, "path": "The lowest found. A lower one may exist.", "stages": [{"saddle_between": "the reactants' complex and the products' complex, by descents on the potential, whose saddle is like this one", "imaginary_mode_cm-1": "701i", "enthalpy_over_the_free_reactants_at_298_K_kJ_mol": {"ωB97M-V": 113.7, "PW6B95-D3(BJ)": 113.3, "PBE0-D3(BJ)": 103.3, "r²SCAN-D4": 82.1, "range": "31.6 kJ/mol, 31% of their mean size", "signs": "agree"}, "of_which_zero_point_kJ_mol": -7.0, "entropy_at_298_K_J_mol_K": -174.7, "parting": ["Rh–C 2.38 Å, order 0.34; summed over that group's 5 donor atoms, 0.65", "H–O 1.38 Å, order 0.25"], "forming": ["Rh–O 2.03 Å, order 0.39", "H–C 1.25 Å, order 0.63"], "charge_on_the_first_reactants_atoms_e": 0.13, "structure_Å": "Rh 0.00 0.00 0.00; C 0.23 1.46 1.49; H 0.71 0.95 2.33; C 1.04 1.77 0.38; H 2.10 1.51 0.44; C 0.72 2.83 -0.66; H 1.41 2.67 -1.50; H 0.95 3.84 -0.26; C -0.72 2.74 -1.16; H -1.39 3.38 -0.57; H -0.78 3.13 -2.19; C -1.23 1.31 -1.14; H -1.39 0.86 -2.12; C -1.95 0.76 -0.06; H -2.62 -0.08 -0.27; C -2.28 1.49 1.23; H -3.12 2.19 1.08; H -2.64 0.73 1.95; C -1.06 2.20 1.83; H -0.99 3.24 1.47; H -1.17 2.26 2.92; C 0.42 -1.76 -2.35; H 0.59 -1.16 -3.25; C 1.26 -2.70 -1.82; H 2.25 -2.96 -2.20; C 0.70 -3.17 -0.54; H 0.91 -4.17 -0.14; C -0.62 -2.58 -0.45; H -1.37 -2.81 0.31; C -0.77 -1.67 -1.50; H -1.71 -1.21 -1.80; C 2.76 -0.76 1.25; H 3.40 -0.37 0.43; H 2.72 0.02 2.04; H 3.26 -1.64 1.69; O 1.48 -1.12 0.81; H 1.28 -2.35 0.20"}], "lowest_complexes_found": [{"what": "the products' complex", "enthalpy_over_the_free_reactants_at_298_K_kJ_mol": {"ωB97M-V": 86.9, "PW6B95-D3(BJ)": 88.6, "PBE0-D3(BJ)": 87.7, "r²SCAN-D4": 68.3, "range": "20.3 kJ/mol, 24% of their mean size", "signs": "agree"}, "entropy_at_298_K_J_mol_K": -165.3, "parting": ["Rh–C 2.37 Å, order 0.34; summed over that group's 5 donor atoms, 0.69", "H–O 4.54 Å, order 0.00"], "forming": ["Rh–O 1.97 Å, order 0.59", "H–C 1.10 Å, order 0.92"], "charge_on_the_first_reactants_atoms_e": 0.28}]}], "rates": {"°C": [100, 200, 300, 400], "log10_rate_constant_cm3_per_molecule_and_s": {"ωB97M-V": [-31.9, -28.0, -25.7, -24.0], "PW6B95-D3(BJ)": [-31.7, -28.0, -25.6, -24.0], "PBE0-D3(BJ)": [-31.3, -27.0, -24.7, -23.2], "r²SCAN-D4": [-29.3, -25.1, -22.9, -21.6], "range": [2.6, 2.9, 2.8, 2.4]}, "ωB97M-V_log10_chance_per_collision": [-22.5, -18.7, -16.4, -14.8], "ωB97M-V_limited_at_300_°C_by": "a saddle", "ωB97M-V_tunnelling_factor_at_the_highest_saddle": [1.0, 1.0, 1.0, 1.0]}, "run_times": ["search over shapes, conformers and spins, with the learned potential OrbMol-v2, 2 runs (26 to 31 atoms): 139 to 213 s each on 16 vCPUs (AMD EPYC).", "ωB97X-D3(BJ) relaxations and vibrations, and single points in four functionals, in PySCF (31 atoms): 2,997 s on 16 vCPUs (AMD EPYC).", "search over shapes, conformers and spins, with the learned potential OrbMol-v2, 2 runs (6 to 11 atoms): 12 to 20 s each on 4 vCPUs (AMD EPYC).", "ωB97X-D3(BJ) relaxations and vibrations, and single points in four functionals, in PySCF, 2 runs (6 to 11 atoms): 31 to 154 s each on 4 vCPUs (AMD EPYC).", "ωB97X-D3(BJ) relaxations and vibrations, and single points in four functionals, in PySCF (26 atoms): 6,505 s on 8 vCPUs (AMD EPYC).", "search for a reaction's path, with the learned potential OrbMol-v2, 2 runs (37 atoms): 3,292 to 3,688 s each on 16 vCPUs (AMD EPYC).", "ωB97X-D3(BJ) saddle search and vibrations, and single points in four functionals, in PySCF (37 atoms): 9,474 s on 16 vCPUs (Intel Xeon).", "ωB97X-D3(BJ) relaxation of a complex, its vibrations, and single points in four functionals, in PySCF (37 atoms): 10,301 s on 16 vCPUs (Intel Xeon)."]}